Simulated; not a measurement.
{"series": "Adsorption of the compounds MH4 on Ge(100)-(2×1), with one H on each dimer atom", "what_changes": "the central atom M", "about": "These values are gathered from the members' own records, and the series may have further members that aren't given here. A pair of members is compared in the methods that have both. The methods disagree on it if two put it in opposite orders, each by more than any stated margin, and it's otherwise too close to tell if one is within that margin. Signs are counted likewise. A percentage is null where the mean size is within the margin. Agreement between methods doesn't show that they're right.", "quantities": [{"quantity": "adsorption energy, in eV", "methods_and_checks": ["Plane-wave PAW DFT, with one adsorbate in a periodic slab's cell. A learned potential proposed the poses, r²SCAN+rVV10 relaxed the best, and the other functionals took its lowest structure, which they relaxed again on metals and left as it was elsewhere, so another form may be lower in them. Each value is for the lowest structure found in which the adsorbate stays whole, counted from the clean slab and the free adsorbate, and is negative for binding. A member that reacted in every start, or in effect in its lowest structure, is missing. Reactions weren't searched for and no barrier was calculated, so a member with no remark on a lower product may be only metastable too. Members can also differ in their cell, as each one's coverage shows, and unlike surfaces in their slab's thickness and in how fully they're ended."], "members": [{"member": "CH4", "note": "0.8 per nm²; no bond to the surface; its class is unchecked against measurements", "r²SCAN+rVV10": -0.13, "rev-vdW-DF2": -0.12, "RPBE-D3": -0.14, "HSE06-D3": -0.18, "ωB97M-V": -0.17}, {"member": "SiH4", "note": "0.8 per nm²; no bond to the surface; its class is unchecked against measurements", "r²SCAN+rVV10": -0.21, "rev-vdW-DF2": -0.2, "RPBE-D3": -0.19, "HSE06-D3": -0.32, "ωB97M-V": -0.28}, {"member": "GeH4", "note": "0.8 per nm²; no bond to the surface; its class is unchecked against measurements", "r²SCAN+rVV10": -0.21, "rev-vdW-DF2": -0.19, "RPBE-D3": -0.2, "HSE06-D3": -0.32, "ωB97M-V": -0.28}], "agreement": {"margin": 0.05, "all methods": {"on_each_member's_sign": {"agree": 3, "disagree": 0}, "on_each_pair's_order": {"agree": 1, "disagree": 0, "too_close_to_tell": 2}}, "rev-vdW-DF2 against r²SCAN+rVV10": {"on_each_member's_sign": {"agree": 3, "disagree": 0}, "on_each_pair's_order": {"agree": 2, "disagree": 0, "too_close_to_tell": 1}, "mean_difference": 0.0133, "mean_absolute_difference_as_percent_of_the_mean_size": 7.3, "mean_absolute_difference_in_changes_between_members_as_percent_of_their_mean_size": 12.5}, "RPBE-D3 against r²SCAN+rVV10": {"on_each_member's_sign": {"agree": 3, "disagree": 0}, "on_each_pair's_order": {"agree": 1, "disagree": 0, "too_close_to_tell": 2}, "mean_difference": 0.00667, "mean_absolute_difference_as_percent_of_the_mean_size": 7.3, "mean_absolute_difference_in_changes_between_members_as_percent_of_their_mean_size": 37.5}, "HSE06-D3 against r²SCAN+rVV10": {"on_each_member's_sign": {"agree": 3, "disagree": 0}, "on_each_pair's_order": {"agree": 2, "disagree": 0, "too_close_to_tell": 1}, "mean_difference": -0.09, "mean_absolute_difference_as_percent_of_the_mean_size": 49.1, "mean_absolute_difference_in_changes_between_members_as_percent_of_their_mean_size": 75.0}, "ωB97M-V against r²SCAN+rVV10": {"on_each_member's_sign": {"agree": 3, "disagree": 0}, "on_each_pair's_order": {"agree": 2, "disagree": 0, "too_close_to_tell": 1}, "mean_difference": -0.06, "mean_absolute_difference_as_percent_of_the_mean_size": 32.7, "mean_absolute_difference_in_changes_between_members_as_percent_of_their_mean_size": 37.5}}}]}